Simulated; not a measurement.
{"formula": "BaF3", "space_group": "P2_1/m", "property": "orbital make-up of the electronic states", "method": {"name": "r²SCAN, with Löwdin's projections of the states", "program": "our DFT code", "known_error": "In our tests on 61 crystals, our DFT code and VASP agreed within 0.05 eV on a centre and 1 point on a share nine times in ten, but another choice of orbitals often changes a share by 10 to 60% of itself, and typically moves a centre by 0.1 eV, or by 0.3 for an early metal's d and 0.7 for a metal's p."}, "notes": ["Our DFT code projects the states on free atoms' orbitals, made orthogonal by Löwdin's method, and our own script averages over energy, so counts and shares are approximate.", "A shell's centre is the mean energy of the middle 80% of its filled states, over all its element's atoms, and its marks are the means around their 10% and 90% points. Its count includes its share of the bonds, so a formally empty shell has one too.", "What a shell has below the lowest energy that is counted, as in the 2s bands of N, O and F, is left out, so its count can be short.", "Energies are from the valence-band top, and states are counted down to −12 eV, or −17 for Ba 5p. A shell may have gaps between its marks, so its centre is a mean and needn't be a level. Weight in a distant band can pull a mark far out, and the centre too.", "The shares of the highest filled and the lowest empty state are means over any states that are degenerate with them. Those within 0.3 eV can differ, since a flatter band nearby can outweigh that state.", "The rest of the states lies in shells that aren't named, such as most elements' outer s, or in no orbital, as between the atoms. Most metals' empty p shells aren't projected on, so their neighbours' counts and shares take in part of that weight.", "The empty d shell of Ba is projected on for the shares, and not for the counts.", "The d shell of Ba is wide enough to take in part of the neighbours' states, so its weight in the filled states can be too high.", "These states are calculated without spin–orbit coupling, which would split Ba 5p.", "The remaining notes are on the crystal's structure and ground state.", "Where the moments lie on non-metals, the gap in r²SCAN can be far narrower than a hybrid functional's.", "r²SCAN can choose the wrong magnetic order, or give one to a crystal that really has none."], "caution": "The crystal's structure or ground state is in some doubt; see the notes after the results.", "structure": {"cell": {"a": 4.268, "b": 4.587, "c": 6.332, "beta": 95.57}, "sites": [["Ba", "2e", 0.2436, 0.25, 0.2671], ["F", "2e", 0.299, 0.25, 0.7881], ["F", "2e", 0.707, 0.25, 0.9693], ["F", "2e", 0.7734, 0.25, 0.5063]], "relaxed_in": "r²SCAN", "starting_structure": "a guess, made by putting other elements into another crystal's structure, and relaxing or resizing it with learned potentials"}, "values": {"filled_shells": {"Ba 5p": {"electrons_per_atom": 5.9, "centre_eV": -8.2, "lower_mark_eV": -8.4, "upper_mark_eV": -6.9}, "F 2p": {"electrons_per_atom": 5.6, "centre_eV": -1.19, "lower_mark_eV": -3.0, "upper_mark_eV": -0.2}}, "shares_within_0.3_eV_of_the_valence_band_top_percent": {"F 2p": 95, "Ba 5d": 1, "the rest": 3}, "shares_within_0.3_eV_of_the_conduction_band_bottom_percent": {"F 2p": 96, "Ba 5d": 2, "the rest": 2}, "shares_of_the_highest_filled_state_percent": {"F 2p": 95, "Ba 5d": 1, "the rest": 4}, "shares_of_the_lowest_empty_state_percent": {"F 2p": 95, "Ba 5d": 3, "the rest": 2}, "other_spins_edge_below_the_valence_band_top_eV": 0.1, "other_spins_edge_above_the_conduction_band_bottom_eV": 7.37, "top_and_bottom_have_opposite_spins": false}, "ground_state": {"method": "r²SCAN", "program": "our DFT code", "energy_above_hull_meV_per_atom": 6, "magnetic_order": "ferromagnetic", "kind_of_order_is_decided_in_this_method": false}, "notes_on_the_results": {"notes": ["The highest energy at which Ba 5p holds most of the states is −7.91 eV, and the next band begins 3.55 eV above that.", "The remaining notes are on the crystal's structure and ground state.", "The crystal's relaxation moved far from the starting structure.", "The magnetic order is undecided, since the lowest states are too close to rank with confidence.", "The gap depends on the order: in r²SCAN and on the same k-points, another state, with opposed spins and no net moment, has a gap that is 0.11 eV wider."]}, "run_times": {"this_property": ["Our DFT code, r²SCAN single point with density of states, 2 runs (8 atoms, 144 k-points, 1,404-point k-mesh for the density of states, spin-polarised): 27 to 35 s each on 16 vCPUs (AMD EPYC).", "Of these, the runs added for the analysis of the shells (methods run: r²SCAN) used 7.2 vCPU-minutes.", "Of these, the runs added for the analysis of the band edges (methods run: r²SCAN) used 9.3 vCPU-minutes.", "A calculation may also rest on runs that weren't added for it."]}}